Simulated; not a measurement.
{"formula": "LaTiAsO2", "space_group": "Cmcm", "property": "plasma frequency and Fermi velocity", "method": {"name": "r²SCAN", "program": "The DFT code and BoltzTraP2 26.3.1", "known_error": "In our tests on 28 metals, its plasma frequencies missed the measured ones by 13% in the median and were mostly too high, most of all in the magnets Fe and FeSn, at 1.7 and 2.6 times the measured."}, "caution": "Some of these results are doubtful; see the notes after them.", "values": {"plasma_frequency_eV": null, "rms_fermi_velocity_1e5_m_per_s": null, "resistivity_times_mean_free_path_1e-16_ohm_m2": null}, "structure": {"cell": {"a": 3.796, "b": 11.726, "c": 7.131}, "sites": [["La", "4c", 0, 0.2733, 0.25], ["Ti", "4a", 0, 0, 0], ["As", "4c", 0, 0.5441, 0.25], ["O", "8f", 0, 0.1583, 0.5503]], "relaxed_in": "r²SCAN", "starting_structure": "a guess, made by putting other elements into another crystal's structure, and relaxing or resizing it with learned potentials"}, "ground_state": {"method": "r²SCAN", "program": "dft", "energy_above_hull_meV_per_atom": 0, "magnetic_order": "none"}, "notes_on_the_results": {"notes": ["The sums over the Fermi surface are at 300 K, without spin–orbit coupling. The plasma frequency is Drude's, unscreened. All electrons are taken to have one mean free path λ, which isn't calculated. Correlations that make electrons heavier are left out. The figures below failed a check, so they are only a guide, and aren't given as values.", "The plasma frequency is 1.07 eV along c, 0.69 along a and 0.13 along b, with a root mean square of 0.74. The root-mean-square velocity is 5.59 × 10⁵ m/s. On their own k-mesh, these sums have 0.011 states per eV and atom at the Fermi level.", "The resistivity times λ is 268 × 10⁻¹⁶ Ω m² along c, 609 along a and 9600 along b, with a harmonic mean of 547. A product of over 999 isn't given as a value, since it is only rough, and the k-mesh's noise can make it far too low.", "With under 0.02 states per eV and atom at the Fermi level the sums are unsure, since the k-meshes may miss or misjudge such small pockets of carriers.", "These figures aren't quite converged: between the two densest k-meshes that were used, the lowest, the middle and the highest plasma frequency differ by 0.03, 0.05 and 0.03 eV, and their root mean square by 3%.", "A plasma frequency under 0.2 eV may be mostly the k-mesh's noise.", "A check of the slopes at some points suggests that the interpolation makes the plasma frequency about 3% too low.", "The remaining notes are on the crystal's structure and ground state.", "The ground state's bands, in r²SCAN, touch or overlap only slightly, and that functional can close a real gap."]}, "run_times": {"this_property": ["r²SCAN single point with band energies, 18 runs (10 atoms, 288 k-points): from 10 s (bands at 99 k-points) to 32 s (bands at 1,404 k-points) on 16 vCPUs (AMD EPYC), summing to 6.4 min.", "BoltzTraP2, band interpolation and Boltzmann transport, 4 runs (10 atoms, 3 bands): from 2 s (99 irreducible k-points) to 9 s (1,463 irreducible k-points) on 4 vCPUs (AMD EPYC), summing to 19 s.", "BoltzTraP2, band interpolation and Boltzmann transport, 2 runs (10 atoms, 3 bands): 55 s (4,212 irreducible k-points) and 7.7 min (11,214 irreducible k-points) on 32 vCPUs (Intel Xeon).", "Together these used 6.3 vCPU-hours."]}}